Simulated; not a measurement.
{"material": "amorphous Si₉₂Al₈ oxynitride with 33% N", "family": "silicate, aluminate and oxynitride glasses", "design": {"Al": 8, "Mg": 0, "Sr": 0, "La": 0, "Y": 0, "Sc": 0, "Ta": 0, "Ti": 0, "nitrogen": 33}, "nominal_atomic_percent": {"Si": 34.3, "Al": 2.98, "O": 42.02, "N": 20.7}, "method": "One small cell of this glass, which a learned potential quenched from the melt. r²SCAN in the DFT code relaxed the atoms without spin, in a cell whose volume the potential had set, and HSE06 was run on the result. A gap lies between a cell's highest filled and lowest empty levels at Γ, so tail and defect states count. The formation energy is from the elements' crystals and O₂ and N₂ molecules, with no correction. The quench is many orders of magnitude faster than any real melt's, and the glass has no hydrogen or pores, so a deposited film may be denser or lighter. This composition may crystallise, unmix or lose nitrogen when it is really melted.", "check_against_measurements": "None of these values has been checked against measurements.", "atoms_in_the_cell": {"Al": 2, "N": 16, "O": 33, "Si": 27}, "shows_crystalline_order": false, "formation_energy_ev_per_atom": -2.156, "r2scan_gap_ev": 3.818, "hse06_gap_ev": 4.78, "relaxation": {"converged": true, "steps": 9, "energy_change_ev": -0.128, "largest_force_left_ev_per_angstrom": 0.018}, "structure_from_the_learned_potential": {"cubic_cell_side_angstrom": 10.018, "positions_angstrom": {"Al": [[6.711, 9.751, 1.214], [8.979, 9.525, 6.082]], "N": [[1.237, 2.575, 8.46], [4.975, 6.332, 3.415], [6.04, 8.172, 8.248], [4.071, 3.767, 4.184], [2.945, 5.911, 5.433], [7.847, 7.995, 6.162], [4.817, 8.244, 5.551], [6.367, 3.229, 6.127], [5.99, 7.996, 1.065], [9.666, 0.08, 7.707], [8.266, 5.263, 7.238], [6.447, 3.901, 2.744], [3.328, 3.103, 6.411], [5.377, 1.189, 5.189], [7.908, 9.619, 9.786], [0.215, 5.316, 9.26]], "O": [[2.886, 9.417, 9.8], [2.065, 6.753, 7.926], [0.234, 7.986, 9.512], [0.292, 6.973, 6.189], [1.224, 4.526, 6.26], [2.722, 7.838, 3.788], [4.036, 4.613, 1.539], [5.91, 6.03, 6.381], [5.487, 0.339, 9.926], [3.049, 1.256, 1.185], [5.477, 9.114, 3.248], [7.536, 7.243, 2.971], [0.025, 7.42, 3.414], [4.893, 6.063, 9.508], [6.604, 0.84, 7.583], [3.133, 4.29, 9.047], [3.147, 0.262, 4.498], [9.439, 5.202, 2.414], [7.482, 6.117, 9.651], [2.381, 6.4, 0.427], [1.418, 9.367, 2.287], [8.431, 5.681, 4.79], [1.413, 3.878, 3.759], [8.108, 0.883, 5.447], [8.675, 3.522, 9.394], [0.794, 3.376, 1.138], [3.88, 1.825, 8.687], [0.867, 1.683, 5.803], [2.223, 0.245, 7.079], [7.085, 1.17, 2.134], [0.738, 9.339, 4.888], [0.456, 0.437, 0.239], [9.019, 2.755, 2.962]], "Si": [[2.91, 3.009, 8.08], [3.881, 0.731, 9.851], [0.868, 1.237, 7.443], [2.513, 4.18, 5.096], [1.218, 6.687, 9.322], [8.761, 6.553, 6.17], [0.341, 3.589, 9.592], [6.128, 7.094, 9.661], [5.944, 7.548, 2.679], [6.141, 7.703, 6.571], [3.621, 5.344, 0.168], [4.713, 2.813, 5.43], [4.924, 4.589, 2.936], [1.254, 8.414, 3.557], [1.885, 0.421, 5.484], [4.733, 9.733, 4.626], [1.643, 6.08, 6.513], [7.433, 2.65, 2.596], [9.533, 9.483, 9.307], [3.899, 7.007, 4.6], [6.603, 9.733, 8.718], [1.87, 0.08, 0.94], [6.791, 1.501, 6.1], [8.823, 6.363, 3.324], [0.248, 3.796, 2.634], [6.896, 4.77, 6.402], [8.561, 5.133, 8.939]]}}, "structure_relaxed_by_dft": {"cubic_cell_side_angstrom": 10.018, "positions_angstrom": {"Al": [[6.703, 9.75, 1.24], [8.942, 9.529, 6.099]], "N": [[1.233, 2.564, 8.453], [4.988, 6.326, 3.426], [6.051, 8.139, 8.264], [4.041, 3.771, 4.184], [2.924, 5.919, 5.433], [7.83, 7.99, 6.155], [4.817, 8.251, 5.552], [6.298, 3.21, 6.199], [5.996, 7.971, 1.069], [9.651, 0.088, 7.71], [8.236, 5.262, 7.237], [6.454, 3.885, 2.784], [3.286, 3.111, 6.407], [5.36, 1.194, 5.182], [7.909, 9.609, 9.801], [0.228, 5.329, 9.235]], "O": [[2.889, 9.426, 9.788], [2.121, 6.744, 7.943], [0.26, 8.0, 9.506], [0.28, 7.013, 6.297], [1.193, 4.555, 6.283], [2.763, 7.857, 3.776], [4.059, 4.617, 1.545], [5.876, 6.016, 6.385], [5.484, 0.327, 9.924], [3.035, 1.29, 1.138], [5.502, 9.127, 3.245], [7.555, 7.26, 2.98], [0.08, 7.421, 3.382], [4.906, 6.02, 9.504], [6.608, 0.755, 7.548], [3.113, 4.266, 9.069], [3.147, 0.282, 4.49], [9.424, 5.22, 2.349], [7.488, 6.092, 9.655], [2.385, 6.388, 0.438], [1.452, 9.383, 2.266], [8.548, 5.711, 4.765], [1.376, 3.92, 3.771], [8.081, 0.888, 5.426], [8.693, 3.523, 9.372], [0.803, 3.397, 1.123], [3.898, 1.818, 8.653], [0.821, 1.65, 5.782], [2.222, 0.267, 7.071], [7.092, 1.167, 2.141], [0.773, 9.334, 4.878], [0.462, 0.458, 0.225], [9.033, 2.756, 2.919]], "Si": [[2.902, 2.998, 8.08], [3.876, 0.738, 9.831], [0.853, 1.236, 7.429], [2.478, 4.205, 5.114], [1.241, 6.699, 9.32], [8.767, 6.547, 6.154], [0.354, 3.602, 9.579], [6.13, 7.058, 9.668], [5.956, 7.541, 2.689], [6.131, 7.689, 6.577], [3.619, 5.331, 0.174], [4.663, 2.804, 5.426], [4.928, 4.573, 2.948], [1.292, 8.436, 3.547], [1.888, 0.432, 5.485], [4.725, 9.733, 4.617], [1.642, 6.091, 6.541], [7.449, 2.645, 2.599], [9.534, 9.49, 9.315], [3.902, 6.995, 4.602], [6.601, 9.706, 8.737], [1.881, 0.101, 0.915], [6.765, 1.485, 6.099], [8.859, 6.38, 3.302], [0.242, 3.825, 2.617], [6.826, 4.734, 6.523], [8.578, 5.133, 8.939]]}}, "run_times": ["a learned potential's quench at 7 K/ps in LAMMPS, 4 melts to a run, 4 runs (397 to 400 atoms): 4,204 to 4,973 s each on 4 vCPUs (AMD EPYC).", "a learned potential's quench of 6 small cells in LAMMPS (78 atoms): 203 s on 4 vCPUs (AMD EPYC).", "r²SCAN relaxation, 6 runs (78 to 80 atoms): 21 to 48 s each on 16 vCPUs (Intel Xeon).", "r²SCAN single point, 6 runs (78 to 80 atoms): 9 to 20 s each on 16 vCPUs (Intel Xeon).", "HSE06 single point, 6 runs (78 to 80 atoms): 22 to 32 s each on 16 vCPUs (Intel Xeon)."]}